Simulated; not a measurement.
{"formula": "CuAlGeS4", "space_group": "I-4", "property": "lattice thermal conductivity", "of": {"temperature_K": 300}, "method": {"name": "the phonons' Boltzmann equation with three-phonon, four-phonon and isotope scattering, and wave-like tunnelling between branches, on forces from r²SCAN", "program": "The DFT code, phono3py 4.13 and FourPhonon 1.3, with our own scripts for the force constants", "known_error": "In our test of r²SCAN near 300 K on 44 crystals that are bonded in three dimensions, it lay typically 13% above single crystals' measured values and 50% above polycrystals', and one in ten was off by a factor of 2."}, "notes": ["The crystal is taken as perfectly ordered, and any mixing of its elements on one kind of site, as in a solid solution, would usually lower the conductivity, and greatly if their masses differ widely.", "The conductivity is a mean over directions, for the perfect lattice as it is at 0 K, whether or not that survives to this temperature.", "The force constants were fitted to the forces in 206 randomly displaced supercells, with Born charges found by perturbation theory with r²SCAN.", "The strongest bonds set the cubic forces' share, which says little of a loosely held atom.", "The carriers' medians are weighted by the heat that each mode carries, and that of the free path needn't be the product of the other two. These medians follow whichever modes still carry the heat, so more scattering can raise them.", "Branches are counted from the lowest at each wavevector.", "The phonons' mesh has 1,694 wavevectors, and a listed mode's share of the heat is that of all its equivalent wavevectors together. The modes nearest Γ also stand for the longer waves that the mesh misses, so their shares, and those of the lowest frequencies, depend on the mesh.", "Tunnelling between branches is in the conductivity, and is left out of the shares of the heat and of the medians.", "The grains' walls are taken to scatter every phonon. The values by axis within one grain include tunnelling.", "Wavevectors q are in the reciprocal axes of the conventional cell.", "The remaining notes are on the crystal's structure and ground state.", "r²SCAN puts Cu's and Ag's filled d levels too high, so such a compound's gap is typically 0.6 to 1.1 eV too narrow, and can close."], "structure": {"cell": {"a": 5.255, "c": 10.185}, "sites": [["Cu", "2a", 0, 0, 0], ["Al", "2c", 0, 0.5, 0.25], ["Ge", "2b", 0, 0, 0.5], ["S", "8g", 0.2391, 0.2496, 0.6287]], "relaxed_in": "r²SCAN", "starting_structure": "a guess, made by putting other elements into another crystal's structure, and relaxing or resizing it with learned potentials"}, "values": {"conductivity_W_per_m_K": 9.2, "conductivity_by_axis_W_per_m_K": {"a": 9.1, "b": 9.1, "c": 9.5}, "isotopically_pure_conductivity_W_per_m_K": 9.4, "conductivity_in_100_nm_grains_W_per_m_K": 4.0, "conductivity_by_axis_within_one_100_nm_grain_W_per_m_K": {"a": 4.1, "b": 4.1, "c": 3.9}, "frequency_below_which_heat_is_carried_in_100_nm_grains_cm-1": {"50%": 61, "90%": 109}, "percent_of_heat_by_the_lowest_three_branches_in_100_nm_grains": 89, "lattice_thermal_diffusivity_mm2_per_s": 5.1, "isochoric_heat_capacity_MJ_per_m3_K": 1.8, "heat_carriers": {"median_free_path_nm": 140, "median_speed_km_per_s": 2.9, "median_lifetime_ps": 39, "percent_of_heat_capacity_that_carries_half_the_heat": 0.65}, "frequency_below_which_heat_is_carried_cm-1": {"50%": 46, "90%": 78}, "percent_of_heat_by_frequency_cm-1": {"0 to 20": 9, "20 to 30": 18, "30 to 40": 15, "40 to 50": 11, "50 to 60": 17, "60 to 70": 14, "70 to 80": 8, "80 to 90": 3, "90 to 100": 1, "over 100": 5}, "percent_of_heat_by_branch": {"1": 40, "2": 31, "3": 24, "4": 0, "5": 0, "6": 1, "7 to 21": 3}, "modes_that_carry_the_most_heat": [{"branch": 3, "at": "q = (1/11, 0, 1/7)", "equivalent_wavevectors": 8, "frequency_cm-1": 40, "speed_km_per_s": 5.1, "lifetime_ps": 65, "percent_of_heat": 4.1}, {"branch": 3, "at": "q = (1/11, 0, 0)", "equivalent_wavevectors": 4, "frequency_cm-1": 27, "speed_km_per_s": 4.7, "lifetime_ps": 120, "percent_of_heat": 3.9}, {"branch": 1, "at": "q = (1/11, 0, 1/7)", "equivalent_wavevectors": 8, "frequency_cm-1": 19, "speed_km_per_s": 2.6, "lifetime_ps": 220, "percent_of_heat": 3.4}, {"branch": 3, "at": "q = (0, 0, 1/7)", "equivalent_wavevectors": 2, "frequency_cm-1": 23, "speed_km_per_s": 4.9, "lifetime_ps": 180, "percent_of_heat": 2.5}, {"branch": 2, "at": "q = (1/11, 0, 0)", "equivalent_wavevectors": 4, "frequency_cm-1": 21, "speed_km_per_s": 3.5, "lifetime_ps": 130, "percent_of_heat": 2.4}, {"branch": 2, "at": "q = (1/11, 0, 1/7)", "equivalent_wavevectors": 8, "frequency_cm-1": 28, "speed_km_per_s": 3.6, "lifetime_ps": 67, "percent_of_heat": 2.1}, {"branch": 1, "at": "q = (1/11, 0, 0)", "equivalent_wavevectors": 4, "frequency_cm-1": 20, "speed_km_per_s": 3.5, "lifetime_ps": 100, "percent_of_heat": 2.0}, {"branch": 2, "at": "q = (0, 0, 1/7)", "equivalent_wavevectors": 2, "frequency_cm-1": 16, "speed_km_per_s": 3.5, "lifetime_ps": 290, "percent_of_heat": 2.0}], "heat_capacity_weighted_anharmonic_linewidth_percent_of_frequency": 1.7, "cubic_forces_at_classical_thermal_displacements_percent_of_harmonic": 18, "four_phonon_percent_of_heat_carrying_phonons_scattering": 11, "tunnelling_percent_of_conductivity": 1}, "ground_state": {"method": "r²SCAN", "program": "dft", "energy_above_hull_meV_per_atom": 3, "magnetic_order": "none"}, "notes_on_the_results": {"notes": ["The conductivity would be 13% higher without four-phonon scattering, and unchanged in the relaxation-time approximation.", "Our own correction for the longest sound waves, which phono3py's mesh samples poorly, gives 13% of the conductivity.", "By the fitted force constants, the lowest optical mode at Γ is 104 cm⁻¹, moving the atoms mostly perpendicular to c, with 54% of its kinetic energy on Cu and 35% on S; and the lowest mode of the waves that double the cell, at q = (1/2, 0, 1/2), is 71 cm⁻¹, with 45% of its kinetic energy on Cu, 32% on S and 15% on Ge. A mode can be low because its atoms are heavy, so these shares needn't show which atom is held most loosely.", "A separate calculation of its harmonic spectrum, by frozen waves, found no imaginary mode at its own wavevectors."]}, "run_times": {"this_property": ["Drawing of randomly displaced supercells: 2 s on 4 vCPUs (Intel Xeon).", "r²SCAN single point, 68 runs (35 atoms): from 5 s (12 k-points) to 14 s (24 k-points) on 16 vCPUs (AMD EPYC), summing to 10 min.", "r²SCAN single point, 142 runs: from 11 s (21 atoms, 18 k-points) to 24 s (28 atoms, 18 k-points) on 4 vCPUs (AMD EPYC), summing to 38 min.", "r²SCAN DFPT permittivity and Born charges with their ground state (7 atoms, 5×5×5 k-mesh, 7×7×7 k-mesh for the density and further k-points of its own for the field's response): 16 s on 16 vCPUs (AMD EPYC).", "phono3py and FourPhonon, phonon Boltzmann transport with three-phonon scattering and randomly sampled four-phonon processes, after a fit of force constants to given forces (7 atoms, 1,694 three-phonon q-points): 4.2 min on 16 vCPUs (AMD EPYC).", "Together these used 6.5 vCPU-hours."]}}